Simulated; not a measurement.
{"subject": "Diffusion of W along the Σ3 (112)[1-10] symmetric tilt boundary of Ir (fcc)", "series": ["Solutes and the host's own atoms diffusing along the Σ3 (112)[1-10] symmetric tilt boundary of Ir (fcc), in which the moving element changes", "Diffusion of W along grain boundaries of Ir (fcc), in which the boundary changes", "Diffusion of W along the Σ3 (112)[1-10] symmetric tilt boundary of metals, in which the host changes"], "method": "Plane-wave PAW r²SCAN, at a cutoff of 570 eV, with no spin–orbit coupling, zero-point energy, tunnelling or entropy. The periodic cell has 128 sites and one defect, 8.6 Å from its images. Its size is fixed, as are the atoms at its second boundary, 12.8 Å away. The perfect crystal's cell has 108 sites, and meshes that are about as dense. A learned potential proposed the defect's forms and the hops between them, some of several atoms at once, within about 4.5 Å of the boundary. An optimiser of ours then relaxed on r²SCAN's forces the forms that might be lowest, and the forms and saddles of the lowest routes, aiming at 0.03 eV/Å, on 5 k-points and with a Gaussian smearing of 0.25 eV. Those runs had no spin. It passed by those of the host's hops that the potential, corrected by the case's DFT results, put about 0.3 eV or more under their route's top. Hops in which atoms pass from site to site in a ring round the cell were left out. Each relaxed hop was traced from end to end, in steps that move no atom by more than about 1 Å, so a short one may have no points but its ends and its top. No frequencies were calculated. Each energy is a single point on 31 k-points, with a search for lower electronic states, extrapolated from a smearing of 0.15 eV. There the program solves a few k-points and interpolates to the rest, and the search's trials take a coarser mesh. The other methods are such single points on r²SCAN's deciding structures, on 31 k-points, scaled to their own volume of Ir: PBEsol (330 eV, lengths × 0.9959) and RPBE (330 eV, lengths × 1.011). Lengths, charges and moments are r²SCAN's. A route is a chain of hops that carries W on without end, at least partly along the named direction, and its migration barrier is its highest point over that defect's lowest form. A guest and its vacancy or extra atom travel together, within about half the cell's width, so routes on which they part are left out. Each activation energy counts from the lowest state in its own cell, so where the boundary binds the mover it can have a higher one than the crystal and still carry more. An activation energy adds the cost of forming that defect from the lowest state of W in the same cell, with the host's atoms taken from or given to the perfect crystal.", "known_errors": "In random cases without a gap, a second search, twice as hard and on another potential, changed the easiest direction's value by 0.03 eV on average (2% of the mean value), and by over 0.1 eV in 4 of 32, and the other direction's by 0.02 eV on average (1% of the mean value), and by over 0.1 eV in 3 of 32. In tests, mostly of metals' grain boundaries, a new search in a cell of about twice the area changed the easiest direction's value by 0.15 eV on average (8% of the mean value), and by over 0.1 eV in 7 of 12, and the other direction's by 0.13 eV on average (6% of the mean value), and by over 0.1 eV in 3 of 11. One ordered boundary or interface at 0 K isn't a real one, which is more disordered and has many routes.", "lab_check": "This sort missed its lab check, of activation energies in metals. Differences between guests in one metal were off by 0.41 eV, or 148% of their measured size. Differences between metals' self-diffusion were off by 0.50 eV, or 54% of their measured size. Most guests' measurements are of the triple product, which includes segregation, and were compared with the route's top over the guest in the perfect crystal. The median of three of our higher-energy boundaries stood for a polycrystal. Each was taken in its easiest direction, though a real polycrystal needs the harder ones too.", "clean_boundary": {"method": "r²SCAN", "crystal": "fcc", "sigma": 3, "disorientation_deg": 60.0, "energy_J_m2": 0.97, "excess_volume_A": 0.23, "work_of_separation_J_m2": 4.98, "roomiest_hole_radius_A": 2.07, "roomiest_hole_radius_in_the_bulk_A": 1.92, "repeat_in_coincidence_cells": 1, "found_by": "A search of 2,336 trials on interatomic potentials, ranked by the learned PET-MAD, varied the grains' slide, the boundary's number of atoms and its repeat, at the crystal's composition. r²SCAN relaxed the lowest candidates, and this is the lowest of those that ended soundly, or the simplest that ties with it."}, "in_the_perfect_crystal": [{"defect": "W on a site", "searched": {"PET-MAD": {"starts": 5, "forms": 1}, "r²SCAN": {"forms": 1}}, "forms": [{"form": "A", "W": {"neighbours_A": {"Ir": [2.7, 2.7, 2.7, 2.7, 2.7, 2.7, 2.7, 2.7, 2.7, 2.7, 2.7, 2.7]}, "next_atom_beyond_those_A": 3.85, "Voronoi_volume_A3": 14.0, "from_the_nearest_Ir_site_A": 0.0, "Bader_charge_e": 1.37}, "over_the_lowest_form_eV": {"r²SCAN": 0.0}}], "lowest_form_over_the_lowest_state_of_W_here_eV": {"r²SCAN": 0.0, "PBEsol": 0.0, "RPBE": 0.0}}, {"defect": "W in place of Ir, with one Ir vacancy", "searched": {"PET-MAD": {"starts": 20, "forms": 6, "paths": 12}, "r²SCAN": {"forms": 3, "paths": 2}}, "forms": [{"form": "A", "W": {"neighbours_A": {"Ir": [2.68, 2.68, 2.68, 2.68, 2.71, 2.71, 2.71, 2.72, 2.72, 2.72, 2.72, 2.76]}, "next_atom_beyond_those_A": 3.82, "Voronoi_volume_A3": 14.0, "from_the_nearest_Ir_site_A": 0.04, "Bader_charge_e": 1.38}, "emptiest_Ir_site_before_it_was_emptied": {"neighbours_A": {"Ir": [2.72, 2.72, 2.72, 2.72, 2.72, 2.72, 2.72, 2.72, 2.72, 2.72, 2.72, 2.72]}, "next_atom_beyond_those_A": 3.84, "Voronoi_volume_A3": 14.2}, "nearest_atom_to_that_site_now_A": 2.68, "W_to_that_A": 5.39, "over_the_lowest_form_eV": {"r²SCAN": 0.0}}, {"form": "B", "W": {"neighbours_A": {"Ir": [2.7, 2.7, 2.7, 2.7, 2.7, 2.7, 2.7, 2.71, 2.71, 2.71, 2.71, 2.71]}, "next_atom_beyond_those_A": 3.84, "Voronoi_volume_A3": 14.0, "from_the_nearest_Ir_site_A": 0.0, "Bader_charge_e": 1.37}, "emptiest_Ir_site_before_it_was_emptied": {"neighbours_A": {"Ir": [2.72, 2.72, 2.72, 2.72, 2.72, 2.72, 2.72, 2.72, 2.72, 2.72, 2.72, 2.72]}, "next_atom_beyond_those_A": 3.84, "Voronoi_volume_A3": 14.2}, "nearest_atom_to_that_site_now_A": 2.66, "W_to_that_A": 7.19, "over_the_lowest_form_eV": {"r²SCAN": 0.06}}, {"form": "C", "W": {"neighbours_A": {"Ir": [2.66, 2.66, 2.66, 2.66, 2.69, 2.7, 2.71, 2.73, 2.73, 2.73, 2.73]}, "next_atom_beyond_those_A": 3.78, "Voronoi_volume_A3": 14.9, "from_the_nearest_Ir_site_A": 0.05, "Bader_charge_e": 1.37}, "emptiest_Ir_site_before_it_was_emptied": {"neighbours_A": {"Ir": [2.72, 2.72, 2.72, 2.72, 2.72, 2.72, 2.72, 2.72, 2.72, 2.72, 2.72, 2.72]}, "next_atom_beyond_those_A": 3.84, "Voronoi_volume_A3": 14.2}, "nearest_atom_to_that_site_now_A": 2.67, "W_to_that_A": 2.67, "over_the_lowest_form_eV": {"r²SCAN": 0.25}}], "lowest_form_over_the_lowest_state_of_W_here_eV": {"r²SCAN": 1.58, "PBEsol": 1.82, "RPBE": 1.5}, "main_hops": [{"hop": 1, "between_forms": ["C", "C"], "atoms_that_move_A": [["W", 2.62]], "W_at_the_top": {"neighbours_A": {"Ir": [2.46, 2.47, 2.47, 2.47, 2.93, 2.93, 2.93, 2.93]}, "next_atom_beyond_those_A": 3.59, "Voronoi_volume_A3": 17.6, "Bader_charge_e": 1.36}, "top_over_its_two_ends_eV": {"r²SCAN": [3.04, 3.04]}, "top_over_the_lowest_form_eV": {"r²SCAN": 3.29}}], "lowest_route_in_any_direction": {"hops_in_a_repeat": 4, "repeat_A": 2.72, "highest_hop": 1, "migration_barrier_eV": {"r²SCAN": 3.29, "PBEsol": 3.34, "RPBE": 3.08}}}, {"defect": "W as an interstitial, or on a site beside an interstitial Ir atom", "not_calculated": "The learned potential put this defect's forms, and any routes that it found, over 1 eV above another's."}], "at_the_boundary": [{"defect": "W on a site", "searched": {"PET-MAD": {"starts": 22, "forms": 6}, "r²SCAN": {"forms": 3}}, "forms": [{"form": "A", "W": {"height_A": 4.36, "neighbours_A": {"Ir": [2.67, 2.67, 2.67, 2.7, 2.7, 2.71, 2.71, 2.73, 2.73, 2.74, 2.74, 2.78]}, "next_atom_beyond_those_A": 3.72, "Voronoi_volume_A3": 14.1, "from_the_nearest_Ir_site_A": 0.04, "Bader_charge_e": 1.37}, "over_the_lowest_form_eV": {"r²SCAN": 0.0}}], "lowest_form_over_the_lowest_state_of_W_here_eV": {"r²SCAN": 0.0, "PBEsol": 0.0, "RPBE": 0.0}}, {"defect": "W in place of Ir, with one Ir vacancy", "searched": {"PET-MAD": {"starts": 148, "forms": 134, "paths": 365}, "r²SCAN": {"forms": 25, "paths": 19, "further_tops_looked_at": 8}}, "forms": [{"form": "A", "W": {"height_A": 4.36, "neighbours_A": {"Ir": [2.66, 2.66, 2.67, 2.71, 2.71, 2.73, 2.73, 2.74, 2.74, 2.75, 2.75, 2.78]}, "next_atom_beyond_those_A": 3.71, "Voronoi_volume_A3": 14.2, "from_the_nearest_Ir_site_A": 0.03, "Bader_charge_e": 1.39}, "emptiest_Ir_site_before_it_was_emptied": {"height_A": 4.39, "neighbours_A": {"Ir": [2.69, 2.69, 2.7, 2.72, 2.72, 2.72, 2.72, 2.72, 2.72, 2.74, 2.74, 2.78]}, "next_atom_beyond_those_A": 3.75, "Voronoi_volume_A3": 14.3}, "nearest_atom_to_that_site_now_A": 2.65, "W_to_that_A": 5.44, "over_the_lowest_form_eV": {"r²SCAN": 0.0}}, {"form": "B", "W": {"height_A": 3.68, "neighbours_A": {"Ir": [2.67, 2.68, 2.68, 2.68, 2.7, 2.7, 2.7, 2.74, 2.74, 2.74, 2.74, 2.76]}, "next_atom_beyond_those_A": 3.78, "Voronoi_volume_A3": 14.1, "from_the_nearest_Ir_site_A": 0.02, "Bader_charge_e": 1.38}, "emptiest_Ir_site_before_it_was_emptied": {"height_A": 3.7, "neighbours_A": {"Ir": [2.69, 2.69, 2.69, 2.69, 2.7, 2.7, 2.7, 2.72, 2.72, 2.75, 2.75, 2.8]}, "next_atom_beyond_those_A": 3.77, "Voronoi_volume_A3": 14.2}, "nearest_atom_to_that_site_now_A": 2.64, "W_to_that_A": 5.43, "over_the_lowest_form_eV": {"r²SCAN": 0.03}}, {"form": "C", "W": {"height_A": 0.51, "neighbours_A": {"Ir": [2.6, 2.61, 2.64, 2.66, 2.68, 2.69, 2.7, 2.71, 2.73, 2.77]}, "next_atom_beyond_those_A": 3.48, "Voronoi_volume_A3": 15.1, "from_the_nearest_Ir_site_A": 0.04, "Bader_charge_e": 1.35}, "emptiest_Ir_site_before_it_was_emptied": {"height_A": 2.01, "neighbours_A": {"Ir": [2.69, 2.69, 2.69, 2.72, 2.72, 2.72, 2.72, 2.74, 2.74, 2.77, 2.8]}, "next_atom_beyond_those_A": 3.81, "Voronoi_volume_A3": 15.3}, "nearest_atom_to_that_site_now_A": 2.66, "W_to_that_A": 3.84, "over_the_lowest_form_eV": {"r²SCAN": 0.76}}, {"form": "D", "W": {"height_A": 0.55, "neighbours_A": {"Ir": [2.62, 2.62, 2.62, 2.62, 2.62, 2.62, 2.73, 2.73, 2.75]}, "next_atom_beyond_those_A": 3.42, "Voronoi_volume_A3": 16.7, "from_the_nearest_Ir_site_A": 0.08, "Bader_charge_e": 1.35}, "emptiest_Ir_site_before_it_was_emptied": {"height_A": 2.01, "neighbours_A": {"Ir": [2.69, 2.69, 2.69, 2.72, 2.72, 2.72, 2.72, 2.74, 2.74, 2.77, 2.8]}, "next_atom_beyond_those_A": 3.81, "Voronoi_volume_A3": 15.3}, "nearest_atom_to_that_site_now_A": 2.64, "W_to_that_A": 2.76, "over_the_lowest_form_eV": {"r²SCAN": 0.81}}, {"form": "E", "W": {"height_A": 2.02, "neighbours_A": {"Ir": [2.63, 2.63, 2.7, 2.7, 2.71, 2.71, 2.75, 2.75, 2.75, 2.77]}, "next_atom_beyond_those_A": 3.76, "Voronoi_volume_A3": 16.6, "from_the_nearest_Ir_site_A": 0.03, "Bader_charge_e": 1.33}, "emptiest_Ir_site_before_it_was_emptied": {"height_A": 0.54, "neighbours_A": {"Ir": [2.62, 2.62, 2.67, 2.67, 2.69, 2.69, 2.69, 2.72, 2.72, 2.77]}, "next_atom_beyond_those_A": 3.5, "Voronoi_volume_A3": 15.2}, "nearest_atom_to_that_site_now_A": 2.55, "W_to_that_A": 2.67, "over_the_lowest_form_eV": {"r²SCAN": 0.86}}, {"form": "F", "W": {"height_A": 1.98, "neighbours_A": {"Ir": [2.66, 2.68, 2.69, 2.7, 2.7, 2.71, 2.73, 2.74, 2.77, 2.84]}, "next_atom_beyond_those_A": 3.71, "Voronoi_volume_A3": 16.7, "from_the_nearest_Ir_site_A": 0.07, "Bader_charge_e": 1.33}, "emptiest_Ir_site_before_it_was_emptied": {"height_A": 2.01, "neighbours_A": {"Ir": [2.69, 2.69, 2.69, 2.72, 2.72, 2.72, 2.72, 2.74, 2.74, 2.77, 2.8]}, "next_atom_beyond_those_A": 3.81, "Voronoi_volume_A3": 15.3}, "nearest_atom_to_that_site_now_A": 2.64, "W_to_that_A": 2.7, "over_the_lowest_form_eV": {"r²SCAN": 0.87}}, {"form": "G", "W": {"height_A": 0.5, "neighbours_A": {"Ir": [2.56, 2.63, 2.66, 2.68, 2.68, 2.69, 2.7, 2.71, 2.73, 2.75]}, "next_atom_beyond_those_A": 3.43, "Voronoi_volume_A3": 15.3, "from_the_nearest_Ir_site_A": 0.07, "Bader_charge_e": 1.36}, "emptiest_Ir_site_before_it_was_emptied": {"height_A": 2.01, "neighbours_A": {"Ir": [2.69, 2.69, 2.69, 2.72, 2.72, 2.72, 2.72, 2.74, 2.74, 2.77, 2.8]}, "next_atom_beyond_those_A": 3.81, "Voronoi_volume_A3": 15.3}, "nearest_atom_to_that_site_now_A": 1.58, "W_to_that_A": 2.75, "host_atoms_well_off_their_sites": 1, "over_the_lowest_form_eV": {"r²SCAN": 1.52}}, {"form": "H", "W": {"height_A": 1.3, "neighbours_A": {"Ir": [2.56, 2.57, 2.61, 2.61, 2.68, 2.68, 2.72, 2.97]}, "next_atom_beyond_those_A": 3.66, "Voronoi_volume_A3": 18.4, "from_the_nearest_Ir_site_A": 1.55, "Bader_charge_e": 1.31}, "emptiest_Ir_site_before_it_was_emptied": {"height_A": 2.01, "neighbours_A": {"Ir": [2.69, 2.69, 2.69, 2.72, 2.72, 2.72, 2.72, 2.74, 2.74, 2.77, 2.8]}, "next_atom_beyond_those_A": 3.81, "Voronoi_volume_A3": 15.3}, "nearest_atom_to_that_site_now_A": 1.56, "W_to_that_A": 1.56, "over_the_lowest_form_eV": {"r²SCAN": 1.7}}], "lowest_form_over_the_lowest_state_of_W_here_eV": {"r²SCAN": 1.44, "PBEsol": 1.71, "RPBE": 1.38}, "main_hops": [{"hop": 1, "between_forms": ["D", "E"], "atoms_that_move_A": [["W", 2.73]], "W_at_the_top": {"height_A": 0.8, "neighbours_A": {"Ir": [2.58, 2.58, 2.58, 2.59, 2.77, 2.8, 2.81]}, "next_atom_beyond_those_A": 3.27, "Voronoi_volume_A3": 18.2, "Bader_charge_e": 1.31}, "top_over_its_two_ends_eV": {"r²SCAN": [0.85, 0.81]}, "top_over_the_lowest_form_eV": {"r²SCAN": 1.67}}, {"hop": 2, "between_forms": ["one that isn't listed", "one that isn't listed"], "atoms_that_move_A": [["Ir", 1.49]], "Ir_at_the_top": {"height_A": 0.38, "neighbours_A": {"Ir": [2.5, 2.54, 2.59, 2.77, 2.78], "W": [2.51]}, "next_atom_beyond_those_A": 3.14, "Voronoi_volume_A3": 18.0, "Bader_charge_e": -0.1}, "top_over_the_lowest_form_eV": {"r²SCAN": 1.99}}, {"hop": 3, "between_forms": ["F", "H"], "atoms_that_move_A": [["W", 1.52]], "W_at_the_top": {"height_A": 1.57, "neighbours_A": {"Ir": [2.55, 2.57, 2.57, 2.68, 2.71, 2.91, 3.02, 3.11, 3.14]}, "next_atom_beyond_those_A": 3.26, "Voronoi_volume_A3": 18.3, "Bader_charge_e": 1.32}, "top_over_its_two_ends_eV": {"r²SCAN": [1.2, 0.38]}, "top_over_the_lowest_form_eV": {"r²SCAN": 2.07}}, {"hop": 4, "between_forms": ["one that isn't listed", "one that isn't listed"], "atoms_that_move_A": [["Ir", 1.54]], "Ir_at_the_top": {"height_A": 1.67, "neighbours_A": {"Ir": [2.54, 2.54, 2.63, 2.67, 2.7]}, "next_atom_beyond_those_A": 2.99, "Voronoi_volume_A3": 18.5, "Bader_charge_e": 0.05}, "top_over_the_lowest_form_eV": {"r²SCAN": 2.09}}, {"hop": 5, "between_forms": ["C", "G"], "atoms_that_move_A": [["Ir", 1.59]], "Ir_at_the_top": {"height_A": 1.66, "neighbours_A": {"Ir": [2.55, 2.56, 2.62, 2.72], "W": [2.67]}, "next_atom_beyond_those_A": 3.02, "Voronoi_volume_A3": 18.6, "Bader_charge_e": -0.07}, "top_over_its_two_ends_eV": {"r²SCAN": [1.4, 0.64]}, "top_over_the_lowest_form_eV": {"r²SCAN": 2.16}}], "lowest_route_along_[1-10]": {"hops_in_a_repeat": 10, "repeat_A": {"[1-10]": 2.72, "[11-1]": 0.0}, "highest_hop": 3, "migration_barrier_eV": {"r²SCAN": 2.07, "PBEsol": 1.99, "RPBE": 1.89}}, "lowest_route_along_[11-1]": {"hops_in_a_repeat": 36, "repeat_A": {"[1-10]": 0.0, "[11-1]": 6.66}, "highest_hop": 5, "migration_barrier_eV": {"r²SCAN": 2.16, "PBEsol": 2.12, "RPBE": 1.92}}}, {"defect": "W as an interstitial, or on a site beside an interstitial Ir atom", "not_calculated": "The learned potential put this defect's forms, and any routes that it found, over 1 eV above another's."}], "result": {"in the perfect crystal": {"carried_in_r²SCAN_by": "W in place of Ir, with one Ir vacancy", "activation_energy_eV": {"r²SCAN": 4.87, "PBEsol": 5.16, "RPBE": 4.58}}, "along [1-10]": {"carried_in_r²SCAN_by": "W in place of Ir, with one Ir vacancy", "activation_energy_eV": {"r²SCAN": 3.51, "PBEsol": 3.7, "RPBE": 3.27}}, "along [11-1]": {"carried_in_r²SCAN_by": "W in place of Ir, with one Ir vacancy", "activation_energy_eV": {"r²SCAN": 3.59, "PBEsol": 3.83, "RPBE": 3.31}}, "segregation_energy_eV_negative_if_bound": {"r²SCAN": -0.05, "PBEsol": -0.05, "RPBE": -0.05}, "easiest_top_over_the_lowest_state_in_the_perfect_crystal_eV": {"r²SCAN": 3.46, "PBEsol": 3.65, "RPBE": 3.22}, "easiest_direction_less_the_perfect_crystal_eV": {"r²SCAN": -1.35, "PBEsol": -1.46, "RPBE": -1.31}, "agreement": "The methods agree on the sign. In r²SCAN, PBEsol and RPBE the activation energy is lower along the boundary. They span 0.15 eV, or 10% of the largest.", "with_the_segregation_energy_counted": {"about": "That difference plus the segregation energy is the change in the activation energy of the flux of W, while it's dilute and in equilibrium with the perfect crystal. A strongly bound one soon fills its sites, and then gains less.", "easiest_direction_less_the_perfect_crystal_eV": {"r²SCAN": -1.4, "PBEsol": -1.51, "RPBE": -1.36}, "agreement": "The methods agree on the sign. In r²SCAN, PBEsol and RPBE that flux has a lower activation energy along the boundary. They span 0.15 eV, or 10% of the largest."}, "log10_rates": {"about": "The common logarithm of (kT/h) exp(−E/kT), per second, with that activation energy as E. The prefactor is assumed, and entropies and correlation are left out, so it may be off by a few powers of ten.", "at_100_C": {"easiest direction": {"r²SCAN": -34.5, "PBEsol": -37.1, "RPBE": -31.3, "spread": 5.8}, "perfect crystal": {"r²SCAN": -52.9, "PBEsol": -56.8, "RPBE": -49.0, "spread": 7.8}}, "at_400_C": {"easiest direction": {"r²SCAN": -13.1, "PBEsol": -14.6, "RPBE": -11.3, "spread": 3.3}, "perfect crystal": {"r²SCAN": -23.3, "PBEsol": -25.5, "RPBE": -21.1, "spread": 4.4}}}}, "structures": {"of": "W in place of Ir, with one Ir vacancy, at the boundary, relaxed in r²SCAN", "cell_A": [[5.4376, 6.6597, 0.0], [-5.4376, 6.6597, 0.0], [0.0, 0.0, 25.5687]], "boundary_at_z_A": 12.78, "symbols": "Ir Ir Ir Ir Ir Ir Ir Ir Ir Ir Ir Ir Ir Ir Ir Ir Ir Ir Ir Ir Ir Ir Ir Ir Ir Ir Ir Ir Ir Ir Ir Ir Ir Ir Ir Ir Ir Ir Ir Ir Ir Ir Ir Ir Ir Ir Ir Ir Ir Ir Ir Ir Ir Ir Ir Ir Ir Ir Ir Ir Ir Ir Ir Ir Ir Ir Ir Ir Ir Ir Ir Ir Ir Ir Ir Ir Ir Ir Ir Ir Ir Ir Ir Ir Ir Ir Ir Ir Ir Ir Ir Ir Ir Ir Ir Ir Ir Ir Ir Ir Ir Ir Ir Ir Ir Ir Ir Ir Ir Ir Ir Ir Ir Ir Ir Ir Ir Ir Ir Ir Ir Ir Ir Ir Ir Ir W", "lowest_form_A": [[-0.68, 8.27, 0.54], [-2.04, 12.76, 1.37], [-2.04, 9.43, 24.2], [-0.68, 11.6, 25.03], [2.04, 1.61, 0.54], [0.68, 6.1, 1.37], [0.68, 2.77, 24.2], [2.04, 4.94, 25.03], [2.04, 8.27, 0.54], [0.68, 12.76, 1.37], [0.68, 9.43, 24.2], [2.04, 11.6, 25.03], [4.76, 8.27, 0.54], [3.4, 12.76, 1.37], [3.4, 9.43, 24.2], [4.76, 11.6, 25.03], [-0.68, 10.52, 2.01], [-2.04, 8.32, 2.85], [-0.68, 12.77, 3.7], [-2.04, 10.54, 4.4], [-0.68, 8.3, 5.24], [-2.04, 12.78, 6.04], [-0.68, 10.55, 6.75], [-2.03, 8.31, 7.57], [-2.04, 10.57, 9.07], [-0.68, 8.31, 9.9], [-2.06, 12.8, 10.76], [-0.68, 10.54, 11.39], [-2.04, 8.4, 12.23], [-2.04, 11.69, 13.31], [-0.68, 7.21, 14.14], [-2.04, 9.45, 14.79], [-0.68, 11.65, 15.62], [-2.04, 7.22, 16.47], [-0.68, 9.44, 17.17], [-2.04, 11.65, 17.99], [-0.68, 7.2, 18.81], [-2.04, 9.44, 19.53], [-0.68, 11.65, 20.34], [-2.04, 7.2, 21.16], [-0.68, 9.42, 21.87], [-2.04, 11.65, 22.72], [-0.68, 7.19, 23.55], [2.04, 3.86, 2.0], [0.68, 1.66, 2.84], [2.02, 6.1, 3.68], [0.68, 3.88, 4.39], [2.04, 1.67, 5.23], [0.67, 6.11, 6.06], [2.03, 3.9, 6.75], [0.67, 1.66, 7.57], [2.01, 6.12, 8.39], [0.66, 3.93, 9.07], [2.04, 1.64, 9.93], [0.65, 6.15, 10.73], [2.03, 3.89, 11.39], [0.68, 1.74, 12.23], [0.68, 5.05, 13.31], [2.03, 0.55, 14.14], [0.68, 2.79, 14.78], [2.04, 4.99, 15.61], [0.68, 0.56, 16.47], [2.04, 2.78, 17.17], [0.68, 4.99, 17.99], [2.04, 0.54, 18.81], [0.68, 2.78, 19.53], [2.04, 4.99, 20.35], [0.68, 0.55, 21.16], [2.04, 2.76, 21.87], [0.68, 4.99, 22.72], [2.04, 0.53, 23.56], [2.04, 10.52, 2.0], [0.68, 8.32, 2.84], [2.05, 12.76, 3.69], [0.68, 10.54, 4.4], [2.04, 8.33, 5.23], [0.67, 12.78, 6.05], [2.04, 10.56, 6.75], [0.67, 8.31, 7.57], [2.06, 12.78, 8.39], [0.68, 10.58, 9.07], [2.03, 8.3, 9.93], [0.69, 12.8, 10.76], [2.04, 10.55, 11.39], [0.67, 8.4, 12.23], [0.67, 11.7, 13.31], [2.04, 7.21, 14.14], [0.68, 9.45, 14.79], [2.03, 11.65, 15.61], [0.68, 7.22, 16.47], [2.04, 9.44, 17.17], [0.68, 11.65, 17.99], [2.04, 7.2, 18.81], [0.68, 9.44, 19.53], [2.04, 11.65, 20.35], [0.68, 7.2, 21.16], [2.04, 9.42, 21.87], [0.68, 11.65, 22.72], [2.04, 7.19, 23.56], [4.76, 10.52, 2.02], [3.4, 8.32, 2.84], [4.76, 12.75, 3.7], [3.4, 10.54, 4.39], [4.76, 8.33, 5.23], [3.4, 12.77, 6.06], [4.76, 10.56, 6.76], [3.4, 8.32, 7.57], [3.41, 10.59, 9.07], [4.75, 8.32, 9.92], [3.42, 12.81, 10.73], [4.75, 10.58, 11.38], [3.4, 8.4, 12.23], [3.39, 11.71, 13.31], [4.75, 7.21, 14.13], [3.4, 9.45, 14.78], [4.75, 11.65, 15.61], [3.4, 7.22, 16.47], [4.76, 9.44, 17.17], [3.4, 11.65, 17.99], [4.76, 7.2, 18.81], [3.4, 9.44, 19.53], [4.76, 11.65, 20.35], [3.4, 7.2, 21.16], [4.76, 9.42, 21.87], [3.4, 11.65, 22.72], [4.76, 7.19, 23.56], [-0.68, 12.77, 8.42]], "top_of_the_easiest_route_A": [[-0.68, 8.27, 0.54], [-2.04, 12.76, 1.37], [-2.04, 9.43, 24.2], [-0.68, 11.6, 25.03], [2.04, 1.61, 0.54], [0.68, 6.1, 1.37], [0.68, 2.77, 24.2], [2.04, 4.94, 25.03], [2.04, 8.27, 0.54], [0.68, 12.76, 1.37], [0.68, 9.43, 24.2], [2.04, 11.6, 25.03], [4.76, 8.27, 0.54], [3.4, 12.76, 1.37], [3.4, 9.43, 24.2], [4.76, 11.6, 25.03], [-0.68, 10.52, 2.01], [-2.04, 8.33, 2.84], [-0.69, 12.76, 3.7], [-2.05, 10.55, 4.39], [-0.69, 8.34, 5.22], [-2.05, 12.78, 6.03], [-0.7, 10.56, 6.74], [-2.05, 8.34, 7.57], [-0.71, 12.79, 8.38], [-2.06, 10.59, 9.1], [-0.7, 8.33, 9.93], [-0.68, 10.58, 11.38], [-2.02, 8.39, 12.22], [-2.0, 11.64, 13.35], [-0.67, 7.2, 14.12], [-2.03, 9.4, 14.82], [-0.66, 11.63, 15.64], [-2.03, 7.2, 16.47], [-0.66, 9.42, 17.18], [-2.03, 11.64, 17.99], [-0.67, 7.19, 18.8], [-2.03, 9.43, 19.53], [-0.67, 11.64, 20.35], [-2.03, 7.2, 21.16], [-0.68, 9.41, 21.87], [-2.04, 11.65, 22.72], [-0.68, 7.19, 23.55], [2.04, 3.86, 2.01], [0.68, 1.67, 2.84], [2.03, 6.1, 3.69], [0.68, 3.89, 4.4], [2.03, 1.68, 5.21], [0.67, 6.12, 6.03], [2.03, 3.91, 6.75], [0.67, 1.69, 7.58], [2.03, 6.14, 8.57], [0.67, 3.93, 9.09], [2.01, 1.67, 9.93], [2.03, 3.85, 11.4], [0.66, 1.72, 12.23], [0.7, 5.02, 13.29], [2.05, 0.54, 14.13], [0.69, 2.78, 14.79], [2.05, 4.96, 15.63], [0.69, 0.55, 16.46], [2.05, 2.76, 17.18], [0.69, 4.97, 18.0], [2.05, 0.53, 18.81], [0.69, 2.77, 19.53], [2.04, 4.98, 20.35], [0.68, 0.54, 21.16], [2.04, 2.76, 21.87], [0.68, 4.99, 22.72], [2.04, 0.53, 23.56], [2.04, 10.52, 2.01], [0.68, 8.32, 2.84], [2.03, 12.77, 3.72], [0.67, 10.54, 4.39], [2.03, 8.33, 5.22], [0.67, 12.8, 6.04], [2.03, 10.56, 6.74], [0.67, 8.33, 7.58], [2.03, 12.79, 8.37], [0.64, 10.62, 9.08], [2.02, 8.43, 9.85], [0.65, 12.8, 10.76], [2.02, 10.6, 11.39], [0.71, 8.35, 12.18], [0.67, 11.69, 13.32], [2.07, 7.19, 14.08], [0.7, 9.42, 14.78], [2.05, 11.63, 15.62], [0.7, 7.2, 16.45], [2.04, 9.42, 17.18], [0.69, 11.64, 18.0], [2.05, 7.19, 18.81], [0.69, 9.43, 19.53], [2.04, 11.64, 20.35], [0.69, 7.2, 21.17], [2.04, 9.41, 21.87], [0.68, 11.65, 22.72], [2.04, 7.19, 23.56], [4.75, 10.52, 2.01], [3.4, 8.32, 2.84], [4.75, 12.76, 3.7], [3.39, 10.54, 4.39], [4.75, 8.34, 5.21], [3.39, 12.79, 6.04], [4.76, 10.56, 6.74], [3.39, 8.33, 7.57], [4.77, 12.79, 8.4], [3.4, 10.6, 9.08], [4.71, 8.3, 9.96], [3.37, 12.81, 10.74], [4.77, 10.61, 11.37], [3.44, 8.53, 12.28], [3.42, 11.69, 13.31], [4.77, 7.19, 14.14], [3.41, 9.44, 14.82], [4.78, 11.64, 15.61], [3.41, 7.2, 16.46], [4.77, 9.43, 17.18], [3.41, 11.64, 17.99], [4.77, 7.19, 18.81], [3.4, 9.43, 19.53], [4.76, 11.64, 20.35], [3.4, 7.2, 21.16], [4.76, 9.41, 21.87], [3.4, 11.65, 22.72], [4.76, 7.19, 23.55], [-2.85, 13.01, 11.22]]}, "run_times": ["search for forms and paths on the learned potential PET-MAD, 18 runs (107 to 128 atoms): 1 to 2,574 s each on 8 vCPUs (AMD EPYC, AMD EPYC 9755, Intel Xeon).", "search for forms and paths on the learned potential PET-MAD, 3 runs (127 to 129 atoms): 45 to 4,557 s each on 16 vCPUs (AMD EPYC, AMD EPYC 9755, Intel Xeon).", "force constants on the learned potential PET-MAD, from which DFT's optimiser starts, 16 runs (127 to 128 atoms): 37 to 304 s each on 8 vCPUs (AMD EPYC, AMD EPYC 9755, Intel Xeon).", "r²SCAN relaxations of forms, paths and saddles in the DFT code, 18 runs (127 to 128 atoms): 14 to 104 s each on one H100.", "r²SCAN single point, with a search for lower electronic states, in the DFT code, 19 runs (107 to 128 atoms): 41 to 69 s each on one H100.", "PBEsol stresses of the perfect crystal, for its lattice, in the DFT code (1 atoms): 5 s on 16 vCPUs (AMD EPYC).", "PBEsol single point, with a search for lower electronic states, in the DFT code, 5 runs (127 to 128 atoms): 20 to 29 s each on one H100.", "RPBE stresses of the perfect crystal, for its lattice, in the DFT code (1 atoms): 5 s on 16 vCPUs (AMD EPYC).", "RPBE single point, with a search for lower electronic states, in the DFT code, 5 runs (127 to 128 atoms): 21 to 31 s each on one H100.", "r²SCAN single point, with a search for lower electronic states, in the DFT code, 2 runs (108 to 128 atoms): 49 to 52 s each on one H200.", "PBEsol single point, with a search for lower electronic states, in the DFT code (128 atoms): 22 s on one H200.", "RPBE single point, with a search for lower electronic states, in the DFT code (128 atoms): 20 s on one H200.", "r²SCAN relaxations of forms, paths and saddles in the DFT code, 6 runs (107 to 108 atoms): 486 to 1,107 s each on 8 vCPUs (AMD EPYC 9755).", "PBEsol single point, with a search for lower electronic states, in the DFT code, 4 runs (107 to 108 atoms): 189 to 401 s each on 8 vCPUs (AMD EPYC, AMD EPYC 9755).", "RPBE single point, with a search for lower electronic states, in the DFT code, 4 runs (107 to 108 atoms): 219 to 405 s each on 8 vCPUs (AMD EPYC, AMD EPYC 9755)."]}